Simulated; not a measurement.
{"material": "P-4m2 Si₃Ge(112) [diamond structure (110)] on Cmcm Sr₂Ta₂O₇(010)", "family": "junctions of semiconductors and insulators", "design": {"substrate": "Sr2Ta2O7", "film": "Si3Ge", "fit": 1}, "method": "One abrupt interface between two stoichiometric slabs in vacuum, at 0 K, with the film strained to the substrate. Indices are on the axes of each space group's standard setting. Each crystal was relaxed beforehand in r²SCAN+rVV10 in VASP. The learned potential PET-MAD ranked its faces and endings, and with D3 chose the arrangement, and but for magnetic metals and some other magnets set the film's thinning and inner displacements and each slab's far face, which DFT holds as they are. r²SCAN+rVV10 in our DFT code (PAW, 480 eV, dipole correction) relaxed up to 6 Å on each side of the interface, and the same atoms of each slab alone, for up to three pairs of endings. The values are those of the pair with the highest work of separation less the cost of its two cuts, which is the potential's less what the bare slabs gain in DFT. Band edges are those of the unstrained bulk crystals in HSE06, plus any spin–orbit shift from r²SCAN in VASP, lined up by the atoms' potentials in each slab's middle, and followed to the interface along any field there.", "check_against_measurements": {"summary": "The valence offsets were compared with published measurements on 103 pairs, whatever face was measured, and the conduction offsets on 40, many of them derived from measured gaps. They were 0.91 and 0.93 eV off (root mean square). Half of the valence offsets were within 0.38 eV, but 19 missed by over 1 eV, and the worst by 3.9 eV. Sorted afterwards, those with a face that is said to be made neutral by a partly filled plane, or with a warning of a field, did no better than predicting no change, and those with a gap of over 6 eV were about 1.2 eV off. The work and the dipole are unchecked. About a fifth of the library was added after this comparison: most of its magnets, ordered alloys and semimetals, every crystal of over 24 atoms, and those with Pr, Nd or a noble gas.", "properties": {"valence offset": {"bar": "missed, with a mean error in a change of 0.92 eV, against a bar of 0.35 and 1.76 for predicting no change", "least_change_taken_as_resolved": "0.95 eV"}, "conduction offset": {"bar": "missed, with a mean error in a change of 0.70 eV, against a bar of 0.35 and 1.42 for predicting no change", "least_change_taken_as_resolved": "0.95 eV"}}}, "known_limit": "Our DFT code often warns that a k-mesh, which is shifted off Γ, lacks the crystal's symmetry. For 107 bulk crystals with that warning, the HSE06 gaps were within 0.1 eV of VASP's. Its effect on the slabs is untested.", "warnings": ["Si₃Ge is a small ordered cell, which stands for a crystal whose mixed atoms are usually disordered. Its gap and band edges may differ from a random one's by a few tenths of an eV.", "Nothing tests how far the two crystals would react in time, or whether this interface could be grown. Other faces, endings or oxygen contents can give very different values."], "caution": "Some of these results are doubtful; see the notes after them.", "substrate": {"formula": "Sr2Ta2O7", "space_group": "Cmcm", "lattice_lengths_A": [3.955, 27.185, 5.689], "face": "(010)", "cells_in_the_ending": 1, "outer_planes_before_relaxing": "SrO₂, TaO at 1.6 Å", "on_the_relaxed_bare_face": "each element's outermost atom lies at a depth of 0.0 Å for O, 0.3 Å for Sr and 1.2 Å for Ta", "hse06_gap_eV": 4.36, "r2scan_rvv10_gap_without_spin_orbit_coupling_eV": 3.43, "spin_orbit_coupling_included": true, "bare_ionisation_energy_eV": 7.42, "bare_electron_affinity_eV": 3.06}, "film": {"formula": "Si3Ge", "space_group": "P-4m2", "lattice_lengths_A": [3.868, 3.868, 5.496], "face": "(112)", "cells_in_the_ending": 1, "outer_planes_before_relaxing": "Si₃Ge, Si₃Ge at 2.0 Å", "on_the_relaxed_bare_face": "each element's outermost atom lies at a depth of 0.0 Å for Ge and 0.2 Å for Si", "note": "The lattice lengths are the unstrained crystal's, and the bare levels the strained film's.", "hse06_gap_eV": 0.82, "r2scan_rvv10_gap_without_spin_orbit_coupling_eV": 0.47, "spin_orbit_coupling_included": true, "bare_ionisation_energy_eV": 5.41, "bare_electron_affinity_eV": 4.58}, "fit": "1 cell of Si₃Ge(112) on 2 of Sr₂Ta₂O₇(010), with [1-10] along [001], in 45.0 Å² and 140 atoms; the film is strained by +4.0% and +2.0% in the plane and −1.6% along its normal", "values": {"valence_offset_eV": 3.68, "conduction_offset_eV": 0.15, "work_of_separation_J_per_m2": 1.03, "shortest_distance_across_A": 1.76, "interface_dipole_eV": 1.67, "alignment": "between types I and II, as the two conduction edges are nearly level"}, "standard_errors": {}, "definitions": {"valence_offset_eV": "The film's valence edge less the substrate's.", "conduction_offset_eV": "The film's conduction edge less the substrate's.", "work_of_separation_J_per_m2": "The energy to part the interface into two relaxed slabs, with the film still strained.", "shortest_distance_across_A": "The shortest distance between an atom of the substrate and one of the film.", "interface_dipole_eV": "How far joining raises the film's levels against the substrate's, from where a common vacuum level puts them."}, "search": ["the learned potential PET-MAD, with D3's dispersion, relaxed 32 placings, and has a work of separation of 1.17 J/m² for this one", "Sr₂Ta₂O₇ ends, before relaxing and in one cell of its face, in SrO₂, TaO at 1.6 Å", "Si₃Ge ends, before relaxing and in one cell of its face, in Si₃Ge, Si₃Ge at 2.0 Å", "Si₃Ge's indices are on its ordered cell's axes, and its (112) is the (110) face of its parent diamond structure", "the far face of Si₃Ge, away from the interface, is capped with hydrogen, which the count of atoms includes"], "other_endings": [], "bonding": "shortest distance across 1.76 Å (Si–O, the film's atom first); contacts within 1.17 times their covalent radii and 0.7 Å of both atoms' shortest: Si–O 4.4 per nm² at 1.76–1.77 Å, Si–Sr 2.2 per nm² at 3.10 Å, Ge–Sr 2.2 per nm² at 3.17 Å", "structure": {"cell_A": [[0.0, 5.689, 0.0], [-7.91, 0.0, 0.0], [0.0, 0.0, 64.0]], "symbols": "Sr O O Ta O O O Ta Sr O O O O Sr Ta O O O Ta O O Sr Sr O O Ta O O O Ta Sr O O O O Sr Ta O O O Ta O O Sr Sr O O Ta O O O Ta Sr O O O O Sr Ta O O O Ta O O Sr Sr O O Ta O O O Ta Sr O O O O Sr Ta O O O Ta O O Sr Si Ge Si Si Si Ge Si Si Si Ge Si Si Si Ge Si Si Si Ge Si Si Si Ge Si Si Si Ge Si Si Si Ge Si Si Si Ge Si Si Si Ge Si Si Si Ge Si Si Si Ge Si Si H H H H", "substrate_atoms": 88, "positions_from_the_learned_potential_A": [[-3.95, 4.26, 8.06], [-1.98, 2.86, 7.55], [-1.98, 5.66, 7.56], [-1.98, 1.42, 8.67], [-3.95, 1.42, 9.03], [-1.98, 2.82, 10.39], [-1.98, 0.03, 10.4], [-1.97, 4.27, 11.63], [-3.95, 1.42, 11.64], [-3.95, 4.27, 11.83], [-1.98, 2.84, 13.12], [-1.98, 0.0, 13.12], [-0.0, 1.42, 14.4], [-0.0, 4.27, 14.57], [-1.98, 1.42, 14.61], [-1.98, 2.89, 15.82], [-1.98, 5.64, 15.82], [-0.0, 4.27, 17.18], [-1.98, 4.27, 17.47], [-1.98, 2.91, 18.74], [-1.98, 5.63, 18.74], [-0.0, 1.42, 18.9], [-1.98, 4.27, 20.92], [-3.95, 2.78, 21.09], [-3.95, 0.06, 21.09], [-3.95, 1.42, 22.36], [-1.98, 1.42, 22.64], [-0.0, 2.8, 24.0], [-0.0, 0.05, 24.0], [-3.95, 4.27, 25.21], [-1.98, 1.42, 25.25], [-1.98, 4.27, 25.43], [-3.95, 2.84, 26.71], [-3.95, 0.0, 26.71], [-1.98, 1.36, 28.01], [-1.98, 4.28, 28.11], [-3.95, 1.45, 28.18], [-3.81, 2.73, 29.59], [-3.99, 5.47, 29.23], [-1.98, 4.4, 30.83], [-3.99, 4.53, 31.0], [-0.08, 3.37, 32.64], [-7.77, 0.44, 31.8], [-1.98, 1.79, 31.7], [-7.91, 4.26, 8.06], [-5.93, 2.86, 7.55], [-5.93, 5.66, 7.56], [-5.93, 1.42, 8.67], [-7.91, 1.42, 9.03], [-5.94, 2.82, 10.39], [-5.93, 0.03, 10.4], [-5.93, 4.27, 11.63], [-7.9, 1.42, 11.64], [-7.91, 4.27, 11.83], [-5.93, 2.84, 13.12], [-5.93, 0.0, 13.12], [-3.95, 1.42, 14.4], [-3.95, 4.27, 14.57], [-5.93, 1.42, 14.61], [-5.93, 2.89, 15.82], [-5.93, 5.64, 15.82], [-3.95, 4.27, 17.18], [-5.93, 4.27, 17.47], [-5.93, 2.91, 18.74], [-5.93, 5.63, 18.74], [-3.95, 1.42, 18.9], [-5.93, 4.27, 20.92], [0.0, 2.78, 21.09], [0.0, 0.06, 21.09], [0.0, 1.42, 22.36], [-5.93, 1.42, 22.64], [-3.95, 2.8, 24.0], [-3.95, 0.05, 24.0], [0.0, 4.27, 25.21], [-5.93, 1.42, 25.25], [-5.93, 4.27, 25.43], [0.0, 2.84, 26.71], [0.0, 0.0, 26.71], [-5.93, 1.49, 28.06], [-5.93, 4.27, 28.07], [-0.01, 1.45, 28.18], [-0.15, 2.73, 29.59], [-7.87, 5.47, 29.23], [-5.93, 4.09, 30.81], [-7.88, 4.53, 30.99], [-3.88, 3.35, 32.64], [-4.09, 0.44, 31.8], [-5.93, 1.88, 32.53], [-5.99, 1.07, 55.17], [-3.97, 2.38, 55.15], [-0.05, 2.39, 55.14], [-1.99, 1.02, 55.14], [-0.06, 3.88, 53.31], [-5.96, 5.25, 53.31], [-2.02, 5.25, 53.29], [-3.97, 3.86, 53.28], [-2.05, 1.02, 51.42], [-0.04, 2.4, 51.41], [-4.0, 2.42, 51.39], [-5.95, 1.01, 51.38], [-4.03, 3.87, 49.51], [-2.02, 5.25, 49.5], [-5.99, 5.26, 49.49], [-0.02, 3.84, 49.48], [-6.0, 1.02, 47.6], [-3.99, 2.4, 47.59], [-0.04, 2.42, 47.58], [-1.99, 1.0, 47.57], [-0.06, 3.87, 45.69], [-5.95, 5.25, 45.68], [-2.01, 5.26, 45.67], [-3.96, 3.84, 45.66], [-2.03, 1.02, 43.78], [-0.01, 2.4, 43.78], [-3.98, 2.42, 43.76], [-5.92, 1.0, 43.76], [-4.0, 3.87, 41.88], [-1.98, 5.25, 41.87], [-5.95, 5.26, 41.86], [-7.89, 3.84, 41.85], [-5.96, 1.02, 39.97], [-3.95, 2.4, 39.96], [-0.01, 2.42, 39.95], [-1.95, 1.0, 39.94], [-0.02, 3.84, 38.03], [-5.93, 5.25, 38.06], [-1.97, 5.23, 38.09], [-3.93, 3.84, 38.0], [-2.0, 0.97, 36.23], [-0.04, 2.37, 36.09], [-3.91, 2.38, 36.1], [-5.9, 1.03, 36.14], [-3.85, 3.97, 34.29], [-1.98, 5.46, 34.2], [-5.91, 5.08, 34.5], [-0.09, 4.01, 34.27], [-5.99, 0.27, 56.43], [-3.95, 3.21, 56.45], [-0.08, 3.17, 56.42], [-1.98, 0.23, 56.41]], "relaxed_positions_A": [[-3.95, 4.26, 8.06], [-1.98, 2.86, 7.55], [-1.98, 5.66, 7.56], [-1.98, 1.42, 8.67], [-3.95, 1.42, 9.03], [-1.98, 2.82, 10.39], [-1.98, 0.03, 10.4], [-1.97, 4.27, 11.63], [-3.95, 1.42, 11.64], [-3.95, 4.27, 11.83], [-1.98, 2.84, 13.12], [-1.98, 0.0, 13.12], [0.0, 1.42, 14.4], [0.0, 4.27, 14.57], [-1.98, 1.42, 14.61], [-1.98, 2.89, 15.82], [-1.98, 5.64, 15.82], [0.0, 4.27, 17.18], [-1.98, 4.27, 17.47], [-1.98, 2.91, 18.74], [-1.98, 5.63, 18.74], [0.0, 1.42, 18.9], [-1.98, 4.27, 20.92], [-3.95, 2.78, 21.09], [-3.95, 0.06, 21.09], [-3.95, 1.42, 22.36], [-1.98, 1.42, 22.64], [0.0, 2.8, 24.0], [0.0, 0.05, 24.0], [-3.95, 4.27, 25.21], [-1.98, 1.42, 25.25], [-1.98, 4.27, 25.43], [-3.95, 2.84, 26.71], [-3.95, 0.0, 26.71], [-1.98, 1.35, 28.0], [-1.98, 4.28, 28.14], [-3.95, 1.44, 28.2], [-3.81, 2.73, 29.59], [-4.0, 5.46, 29.24], [-1.98, 4.43, 30.83], [-3.99, 4.54, 31.01], [-0.1, 3.38, 32.66], [-7.76, 0.47, 31.78], [-1.98, 1.77, 31.74], [-7.91, 4.26, 8.06], [-5.93, 2.86, 7.55], [-5.93, 5.66, 7.56], [-5.93, 1.42, 8.67], [-7.91, 1.42, 9.03], [-5.94, 2.82, 10.39], [-5.93, 0.03, 10.4], [-5.93, 4.27, 11.63], [-7.9, 1.42, 11.64], [-7.91, 4.27, 11.83], [-5.93, 2.84, 13.12], [-5.93, 0.0, 13.12], [-3.95, 1.42, 14.4], [-3.95, 4.27, 14.57], [-5.93, 1.42, 14.61], [-5.93, 2.89, 15.82], [-5.93, 5.64, 15.82], [-3.95, 4.27, 17.18], [-5.93, 4.27, 17.47], [-5.93, 2.91, 18.74], [-5.93, 5.63, 18.74], [-3.95, 1.42, 18.9], [-5.93, 4.27, 20.92], [0.0, 2.78, 21.09], [0.0, 0.06, 21.09], [0.0, 1.42, 22.36], [-5.93, 1.42, 22.64], [-3.95, 2.8, 24.0], [-3.95, 0.05, 24.0], [0.0, 4.27, 25.21], [-5.93, 1.42, 25.25], [-5.93, 4.27, 25.43], [0.0, 2.84, 26.71], [0.0, 0.0, 26.71], [-5.93, 1.49, 28.05], [-5.93, 4.26, 28.1], [-0.0, 1.45, 28.2], [-0.15, 2.73, 29.59], [-7.86, 5.46, 29.24], [-5.93, 4.09, 30.81], [-7.88, 4.54, 31.01], [-3.85, 3.36, 32.65], [-4.11, 0.46, 31.78], [-5.93, 1.89, 32.58], [-5.98, 1.08, 55.2], [-3.97, 2.38, 55.18], [-0.04, 2.39, 55.17], [-1.98, 1.02, 55.17], [-0.05, 3.88, 53.34], [-5.96, 5.26, 53.34], [-2.01, 5.25, 53.32], [-3.96, 3.86, 53.31], [-2.04, 1.02, 51.44], [-0.03, 2.41, 51.43], [-3.99, 2.42, 51.42], [-5.94, 1.01, 51.4], [-4.02, 3.87, 49.54], [-2.01, 5.25, 49.53], [-5.98, 5.26, 49.51], [-0.01, 3.84, 49.51], [-5.99, 1.02, 47.63], [-3.98, 2.4, 47.62], [-0.04, 2.42, 47.61], [-1.98, 1.0, 47.6], [-0.05, 3.87, 45.72], [-5.95, 5.25, 45.71], [-2.0, 5.26, 45.7], [-3.95, 3.84, 45.69], [-2.02, 1.02, 43.81], [-0.0, 2.4, 43.81], [-3.97, 2.42, 43.79], [-5.92, 1.0, 43.78], [-3.99, 3.87, 41.91], [-1.97, 5.25, 41.9], [-5.94, 5.26, 41.88], [-7.88, 3.84, 41.88], [-5.95, 1.02, 40.0], [-3.94, 2.4, 39.99], [0.0, 2.42, 39.98], [-1.94, 1.0, 39.97], [-0.01, 3.85, 38.05], [-5.93, 5.25, 38.1], [-1.97, 5.23, 38.1], [-3.94, 3.84, 38.02], [-2.0, 0.98, 36.26], [-0.03, 2.38, 36.09], [-3.92, 2.38, 36.1], [-5.9, 1.01, 36.17], [-3.85, 3.98, 34.31], [-1.99, 5.49, 34.22], [-5.92, 5.11, 34.47], [-0.09, 4.02, 34.3], [-5.98, 0.28, 56.46], [-3.94, 3.22, 56.48], [-0.07, 3.17, 56.44], [-1.97, 0.23, 56.43]], "largest_force_eV_per_A": 0.056}, "notes_on_the_results": {"warnings": ["The joined cell has next to no gap in r²SCAN, so the offsets depend on how the states there are filled."]}, "run_times": ["structure search with the learned potential PET-MAD and D3 (140 atoms): 399 s on 16 vCPUs (AMD EPYC).", "r²SCAN+rVV10 potentials and edges of a bulk crystal in our DFT code, 2 runs (4 to 22 atoms): 4 to 7 s each on 16 vCPUs (AMD EPYC).", "HSE06 band edges of a bulk crystal in our DFT code (22 atoms): 16 s on 60 vCPUs (Intel Xeon).", "HSE06 band edges of a bulk crystal in our DFT code (4 atoms): 7 s on 16 vCPUs (AMD EPYC).", "r²SCAN+rVV10 relaxation of a slab in our DFT code, 3 runs (52 to 140 atoms): 75 to 451 s each on 16 vCPUs (AMD EPYC).", "r²SCAN+rVV10 single point of a slab in our DFT code, 3 runs (52 to 140 atoms): 21 to 199 s each on 16 vCPUs (AMD EPYC, Intel Xeon)."]}